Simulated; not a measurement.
{"property": "segregation of a dopant, solute or vacancy to a planar fault", "host": "Rh", "host_structure": "fcc", "fault": "top of the slip by 1/6[1 1 -2] on (1 1 1)", "guest": "Cd on a site of Rh", "series": ["Guests on sites of Rh at the top of the slip by 1/6[1 1 -2] on (1 1 1) in fcc Rh"], "definition": "A segregation energy is that of the cell with the guest at a site, less that with it at the reference, 9.9 Å from the fault's middle. A negative one means that the fault binds the guest. The crystal has slipped by 0.56 of the vector, where its energy is highest, so a negative one lowers the barrier to slip.", "method": "r²SCAN, with plane waves and PAW, in a fixed periodic cell of 120 sites, in which the faults lie 22 Å apart and the guest 9.3 Å from its images. The learned potential PET-MAD, which knows no charge, relaxed 15 starts, with the guest or its neighbours pushed off each site. r²SCAN relaxed every atom, from each ideal site, keeping each start's symmetry, with each atomic plane's centre held sideways. The plane waves faded out smoothly about a cutoff of 450 eV, with Gaussian smearing of 0.2 eV, and energies are taken to zero width. It was relaxed on 4×4×1 k-points, and its energy is on 7×7×2. The DFT code's search for lower electronic states ran on each final structure, on the coarser mesh, and included magnetic ones. PBEsol and RPBE repeated the main sites as single points on r²SCAN's structures, at 360 and 360 eV. The structures were scaled by 0.995 for PBEsol and 1.014 for RPBE, which brings the pure host to that functional's own volume. There is no spin–orbit coupling, and no vibration or temperature. Neighbours are listed out to 3.28 Å, or to 1.22 times the nearest one's distance if that is more.", "known_errors": "These segregation energies haven't been checked against measurements. Wider or longer cells, or denser k-meshes, moved the energies of ten substitutional solutes in nonmagnetic elemental metals by 0.005 eV (5%) on average, and at most by 0.02. Larger cells weren't tried in compounds. A search with three times the starts and no symmetry changed one of 13 cases drawn at random, none of them an interstitial, by over 0.01 eV. That was Ni in TiN, by 0.06, which can leave its site in several directions. A metal's expansion is an estimate, corrected by the finer mesh's stress and a guessed stiffness, and can differ by 0.05 Å from its relaxed structure's.", "segregation_energy_on_the_site_nearest_the_fault's_middle_eV": {"r2SCAN": -0.203, "PBEsol": -0.212, "RPBE": -0.192}, "agreement": "The methods agree on the sign. They span 0.02, or 10% of their mean size.", "sites": [{"height_ang": -1.14, "segregation_energy_eV": {"r2SCAN": -0.203, "PBEsol": -0.212, "RPBE": -0.192}, "r2SCAN": {"without_the_guest": {"neighbours_ang": "2 Rh at 2.649, 3 Rh at 2.680, 6 Rh at 2.688, 1 Rh at 3.193", "bader_charge_e": -0.01}, "neighbours_ang": "2 Rh at 2.692, 2 Rh at 2.732, 4 Rh at 2.739, 2 Rh at 2.757, 1 Rh at 2.778, 1 Rh at 3.145, 1 Rh at 3.275", "move_off_the_site_ang": 0.05, "bader_charge_e": 0.45, "segregation_on_the_coarser_mesh_eV": -0.196}}, {"height_ang": -3.32, "segregation_energy_eV": {"r2SCAN": -0.015, "PBEsol": 0.003, "RPBE": -0.004}, "r2SCAN": {"without_the_guest": {"neighbours_ang": "3 Rh at 2.680, 9 Rh at 2.687", "bader_charge_e": 0.01}, "neighbours_ang": "4 Rh at 2.729, 3 Rh at 2.734, 1 Rh at 2.740, 4 Rh at 2.747", "move_off_the_site_ang": 0.01, "bader_charge_e": 0.47, "segregation_on_the_coarser_mesh_eV": -0.025}}, {"height_ang": -5.52, "segregation_energy_eV": {"r2SCAN": 0.046}, "r2SCAN": {"without_the_guest": {"neighbours_ang": "12 Rh at 2.687", "bader_charge_e": 0.0}, "neighbours_ang": "6 Rh at 2.731, 5 Rh at 2.744, 1 Rh at 2.748", "move_off_the_site_ang": 0.0, "bader_charge_e": 0.46, "segregation_on_the_coarser_mesh_eV": 0.04}}, {"height_ang": -7.71, "segregation_energy_eV": {"r2SCAN": 0.014}, "r2SCAN": {"without_the_guest": {"neighbours_ang": "12 Rh at 2.688", "bader_charge_e": 0.0}, "neighbours_ang": "6 Rh at 2.733, 6 Rh at 2.745", "move_off_the_site_ang": 0.0, "bader_charge_e": 0.46, "segregation_on_the_coarser_mesh_eV": 0.009}}, {"height_ang": -9.91, "role": "the reference", "stands_at_eV": 0.0, "r2SCAN": {"without_the_guest": {"neighbours_ang": "12 Rh at 2.688", "bader_charge_e": 0.0}, "neighbours_ang": "6 Rh at 2.732, 6 Rh at 2.745", "move_off_the_site_ang": 0.0, "bader_charge_e": 0.46}}], "change_in_the_fault's_energy_for_each_percent_of_those_sites_mJ_per_m2": {"about": "It's an estimate for dilute guests spread at random, with no segregation. One part sums the energies on the 6 atomic planes of Rh nearest the fault, and is uncertain by about 2.2, from the reference alone. The other is from the fault's own stress, as each per cent changes the lattice by +0.114%, taken as alike along all axes.", "r2SCAN": -9.1, "its_parts": {"from_the_sites": -8.8, "from_the_lattice": -0.3}}, "relaxation_volume_at_the_reference_from_the_cell's_pressure_r2SCAN_ang3": 4.7, "clean_fault_r2SCAN": {"energy_mJ_per_m2": 496, "expansion_along_the_normal_ang": 0.06, "volume_for_each_site_ang3": 13.77}, "perfect_crystal_r2SCAN": {"space_group": "Fm-3m (225)", "unstrained_cell_to_which_the_indices_refer": {"a_ang": 3.801, "b_ang": 3.801, "c_ang": 3.801, "alpha": 90.0, "beta": 90.0, "gamma": 90.0}, "bulk_modulus_at_fixed_shape_and_sites_GPa": 281}, "structures_r2SCAN": {"about": "The atoms are those nearest the guest, in Å from it, with z along the fault's normal.", "cell_ang": [[8.063, -4.655, 0.0], [0.0, 9.311, 0.0], [-0.591, 1.21, 22.007]], "at_a_height_of_-1.14_ang": ["Cd 0.000 0.000 0.000", "Rh -0.615 1.249 2.303", "Rh 0.774 -1.159 2.305", "Rh 2.732 -0.001 -0.046", "Rh 1.365 2.367 -0.047", "Rh -1.384 2.362 -0.044", "Rh -1.367 -2.373 -0.055", "Rh 1.354 -2.380 -0.043", "Rh -2.738 0.002 -0.057", "Rh 1.356 -0.791 -2.265", "Rh -0.008 1.571 -2.267", "Rh -1.371 -0.791 -2.282", "Rh -1.932 -1.115 2.217", "Rh 2.076 1.199 2.231", "Rh 2.672 1.543 -2.232", "Rh -0.004 -3.097 -2.228", "Rh -2.684 1.546 -2.228", "Rh -0.594 -3.448 2.234", "Rh -3.284 1.211 2.233", "Rh 0.747 3.532 2.235", "Rh 3.432 -1.118 2.237", "Rh -0.598 -0.345 4.420", "Rh -1.946 3.539 2.242", "Rh 2.092 -3.456 2.241", "Rh -0.006 4.644 -0.051", "Rh 4.018 -2.327 -0.049", "Rh 4.029 2.326 -0.054", "Rh 4.028 -0.781 -2.242", "Rh -1.346 3.878 -2.241", "Rh 2.686 -3.106 -2.240"], "at_the_reference": ["Cd 0.000 0.000 0.000", "Rh -1.366 -2.364 -0.001", "Rh 1.366 -2.365 0.001", "Rh 1.366 2.366 -0.001", "Rh 2.732 0.001 0.000", "Rh -2.732 0.001 -0.001", "Rh -1.366 2.366 -0.001", "Rh 1.368 -0.787 -2.244", "Rh -1.367 0.791 2.244", "Rh 0.000 -1.580 2.244", "Rh -1.368 -0.789 -2.245", "Rh 1.370 0.792 2.244", "Rh 0.001 1.582 -2.244", "Rh 2.678 -1.546 2.192", "Rh -2.679 -1.546 2.192", "Rh 0.000 -3.093 -2.192", "Rh -2.678 1.547 -2.192", "Rh 2.679 1.547 -2.192", "Rh 0.000 3.094 2.191", "Rh -4.031 -2.326 0.000", "Rh 0.000 -4.654 -0.001", "Rh -4.031 2.329 -0.001", "Rh -2.693 -3.103 -2.202", "Rh 1.343 -3.884 2.201", "Rh 2.693 -3.104 -2.202", "Rh -4.035 0.781 2.200", "Rh 2.693 3.105 2.201", "Rh 4.036 -0.780 -2.201", "Rh -1.342 3.885 -2.202", "Rh -2.694 3.105 2.201"]}, "run_times": ["r²SCAN relaxation of the perfect crystal, in the DFT code (1 atoms): 13 s on 8 vCPUs (AMD EPYC).", "r²SCAN single points of the perfect crystal, in the DFT code (10 atoms): 175 s on 8 vCPUs (AMD EPYC).", "r²SCAN relaxations and single points along a slip, in the DFT code, 2 runs (10 atoms): 179 to 1,861 s each on 16 vCPUs (AMD EPYC).", "a search of a guest's sites and forms on the learned potential PET-MAD (120 atoms): 39 s on 16 vCPUs (AMD EPYC).", "r²SCAN runs of the wide cell without a guest, in the DFT code, 2 runs (120 atoms): 339 to 1,125 s each on 16 vCPUs (AMD EPYC, Intel Xeon).", "r²SCAN relaxation and single point of a guest at one site, in the DFT code, 5 runs (120 atoms): 1,820 to 7,104 s each on 16 vCPUs (AMD EPYC, Intel Xeon).", "PBEsol search for the perfect crystal's volume, in the DFT code (1 atoms): 7 s on 8 vCPUs (AMD EPYC).", "PBEsol single points on r²SCAN's structures, in the DFT code, 3 runs (120 atoms): 651 to 2,469 s each on 16 vCPUs (AMD EPYC, Intel Xeon, Intel Xeon 6975P-C).", "RPBE search for the perfect crystal's volume, in the DFT code (1 atoms): 8 s on 8 vCPUs (AMD EPYC).", "RPBE single points on r²SCAN's structures, in the DFT code, 3 runs (120 atoms): 599 to 2,427 s each on 16 vCPUs (AMD EPYC, Intel Xeon)."]}